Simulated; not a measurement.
{"formula": "FrNi2Te3", "space_group": "P-3m1", "property": "orbital make-up of the electronic states", "method": {"name": "r²SCAN+rVV10, with Löwdin's projections of the states", "program": "our DFT code", "known_error": "In our tests on 61 crystals, our DFT code and VASP agreed within 0.05 eV on a centre and 1 point on a share nine times in ten, but another choice of orbitals often changes a share by 10 to 60% of itself, and typically moves a centre by 0.1 eV, or by 0.3 for an early metal's d and 0.7 for a metal's p."}, "notes": ["Our DFT code projects the states on free atoms' orbitals, made orthogonal by Löwdin's method, and our own script averages over energy, so counts and shares are approximate.", "A shell's centre is the mean energy of the middle 80% of its filled states, over all its element's atoms, and its marks are the means around their 10% and 90% points. Its count includes its share of the bonds, so a formally empty shell has one too.", "Energies are from the valence-band top, and states are counted down to −12 eV, or −17 for Te 5s and Te 5p. A shell may have gaps between its marks, so its centre is a mean and needn't be a level. Weight in a distant band can pull a mark far out, and the centre too.", "The shares of the highest filled and the lowest empty state are means over any states that are degenerate with them. Those within 0.3 eV can differ, since a flatter band nearby can outweigh that state.", "The rest of the states lies in shells that aren't named, such as most elements' outer s, or in no orbital, as between the atoms. Most metals' empty p shells aren't projected on, so their neighbours' counts and shares take in part of that weight.", "These states are calculated without spin–orbit coupling, which would split Te 5p.", "The remaining notes are on the crystal's structure and ground state.", "Nearly all the compounds of Fr from which the hull is built are copies of like elements' compounds, so a missing competing phase is likelier than usual.", "Without spin–orbit coupling, a narrow gap in r²SCAN+rVV10 of a compound of Sb, Te, Hg or Tl can be too wide as well as too narrow."], "values": {"filled_shells": {"Ni 3d": {"electrons_per_atom": 8.9, "centre_eV": -1.7, "lower_mark_eV": -3.5, "upper_mark_eV": -0.7}, "Te 5s": {"electrons_per_atom": 1.8, "centre_eV": -11.47, "lower_mark_eV": -12.7, "upper_mark_eV": -8.4}, "Te 5p": {"electrons_per_atom": 4.5, "centre_eV": -3.1, "lower_mark_eV": -5.2, "upper_mark_eV": -0.7}}, "shares_within_0.3_eV_of_the_valence_band_top_percent": {"Te 5p": 68, "Ni 3d": 26, "Te 5s": 1, "the rest": 6}, "shares_within_0.3_eV_of_the_conduction_band_bottom_percent": {"Te 5p": 53, "Ni 3d": 34, "Te 5s": 4, "the rest": 10}, "shares_of_the_highest_filled_state_percent": {"Te 5p": 78, "Ni 3d": 17, "the rest": 5}, "shares_of_the_lowest_empty_state_percent": {"Te 5p": 44, "Ni 3d": 41, "Te 5s": 5, "the rest": 10}}, "structure": {"cell": {"a": 7.586, "c": 7.486}, "sites": [["Fr", "2d", "1/3", "2/3", 0.3746], ["Ni", "1a", 0, 0, 0], ["Ni", "3e", 0.5, 0, 0], ["Te", "6i", 0.171, 0.829, 0.8331]], "relaxed_in": "r²SCAN+rVV10", "starting_structure": "a guess, made by putting other elements into another crystal's structure, with its cell estimated from like compounds, by learned potentials and a fit to DFT's volumes"}, "ground_state": {"method": "r²SCAN+rVV10", "program": "our DFT code", "energy_above_hull_meV_per_atom": 36, "magnetic_order": "none"}, "run_times": {"this_property": ["Our DFT code, r²SCAN+rVV10 single point with density of states (12 atoms, 100 k-points, 648-point k-mesh for the density of states): 46 s on 16 vCPUs (Intel Xeon)."]}}